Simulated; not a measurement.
{"material": "amorphous Si₆₁Y₃₉ oxide", "family": "silicate, aluminate and oxynitride glasses", "design": {"Al": 0, "Mg": 0, "Sr": 0, "La": 0, "Y": 39, "Sc": 0, "Ta": 0, "Ti": 0, "nitrogen": 0}, "nominal_atomic_percent": {"Si": 21.75, "Y": 13.9, "O": 64.35}, "method": "One small cell of this glass, which a learned potential quenched from the melt. r²SCAN in the DFT code relaxed the atoms without spin, in a cell whose volume the potential had set, and HSE06 was run on the result. A gap lies between a cell's highest filled and lowest empty levels at Γ, so tail and defect states count. The formation energy is from the elements' crystals and O₂ and N₂ molecules, with no correction. The quench is many orders of magnitude faster than any real melt's, and the glass has no hydrogen or pores, so a deposited film may be denser or lighter. This composition may crystallise or unmix when it is really melted.", "check_against_measurements": "None of these values has been checked against measurements.", "atoms_in_the_cell": {"O": 49, "Si": 17, "Y": 10}, "shows_crystalline_order": false, "formation_energy_ev_per_atom": -3.262, "r2scan_gap_ev": 4.929, "hse06_gap_ev": 6.024, "relaxation": {"converged": true, "steps": 6, "energy_change_ev": -0.085, "largest_force_left_ev_per_angstrom": 0.042}, "structure_from_the_learned_potential": {"cubic_cell_side_angstrom": 10.176, "positions_angstrom": {"O": [[8.045, 2.602, 2.008], [0.729, 6.281, 7.676], [0.774, 8.506, 2.726], [0.217, 3.952, 8.607], [3.923, 5.278, 0.256], [8.281, 2.536, 5.609], [3.323, 5.638, 6.677], [7.435, 4.758, 4.679], [8.009, 8.408, 4.037], [8.266, 10.021, 1.843], [8.27, 5.417, 7.759], [2.775, 7.886, 8.627], [9.78, 3.893, 3.651], [1.794, 3.766, 0.527], [5.794, 6.344, 7.375], [10.026, 9.071, 5.804], [2.213, 9.635, 4.788], [2.304, 2.895, 4.742], [4.167, 1.521, 5.953], [4.193, 2.862, 1.338], [7.216, 1.44, 7.956], [8.069, 5.279, 0.692], [5.882, 3.394, 9.031], [3.482, 8.248, 3.172], [2.777, 2.852, 8.04], [9.757, 1.294, 7.276], [9.893, 4.588, 5.97], [2.021, 7.471, 0.771], [5.884, 9.543, 2.913], [9.908, 1.132, 3.403], [7.861, 7.728, 6.595], [0.505, 5.888, 2.269], [7.089, 7.613, 1.67], [5.2, 6.16, 4.795], [9.986, 1.729, 0.758], [6.158, 1.272, 0.274], [4.138, 8.102, 6.154], [1.675, 7.077, 4.757], [2.425, 10.175, 0.083], [7.693, 0.066, 5.865], [5.893, 5.089, 2.55], [7.382, 7.331, 9.246], [4.368, 8.558, 0.533], [3.074, 4.965, 2.658], [4.032, 1.253, 3.468], [5.036, 3.521, 4.552], [9.509, 7.541, 0.624], [4.656, 0.982, 8.377], [2.157, 0.479, 7.317]], "Si": [[1.989, 8.352, 3.801], [8.465, 8.817, 5.561], [3.845, 2.419, 4.572], [8.233, 1.352, 6.742], [3.428, 1.487, 7.442], [9.838, 5.069, 7.569], [9.045, 1.274, 2.049], [4.595, 6.547, 6.289], [5.978, 1.804, 8.919], [7.356, 8.951, 2.633], [7.312, 6.726, 7.739], [0.62, 7.333, 1.59], [5.901, 4.839, 4.14], [2.869, 8.611, 10.043], [8.013, 6.891, 0.499], [3.214, 4.142, 1.25], [8.787, 3.912, 4.917]], "Y": [[0.745, 1.041, 5.239], [4.52, 6.799, 1.874], [1.509, 4.979, 4.221], [2.511, 5.072, 8.624], [4.406, 0.562, 1.348], [4.587, 9.63, 4.689], [6.364, 3.584, 0.955], [9.811, 4.023, 1.36], [1.789, 8.163, 6.767], [0.973, 1.773, 9.08]]}}, "structure_relaxed_by_dft": {"cubic_cell_side_angstrom": 10.176, "positions_angstrom": {"O": [[8.051, 2.605, 1.98], [0.727, 6.271, 7.671], [0.779, 8.487, 2.742], [0.213, 3.952, 8.617], [3.928, 5.259, 0.286], [8.291, 2.501, 5.557], [3.344, 5.638, 6.706], [7.405, 4.749, 4.695], [8.023, 8.449, 4.04], [8.246, 10.023, 1.82], [8.271, 5.415, 7.796], [2.773, 7.84, 8.639], [9.768, 3.893, 3.657], [1.784, 3.777, 0.553], [5.802, 6.376, 7.403], [10.041, 9.072, 5.795], [2.22, 9.633, 4.79], [2.294, 2.867, 4.721], [4.159, 1.516, 5.95], [4.18, 2.855, 1.353], [7.217, 1.527, 7.938], [8.082, 5.293, 0.658], [5.844, 3.437, 9.027], [3.471, 8.236, 3.191], [2.752, 2.832, 8.039], [9.761, 1.295, 7.252], [9.862, 4.576, 5.982], [2.058, 7.46, 0.802], [5.873, 9.49, 2.891], [9.884, 1.122, 3.387], [7.894, 7.711, 6.586], [0.513, 5.876, 2.277], [7.148, 7.603, 1.667], [5.193, 6.168, 4.825], [9.991, 1.698, 0.747], [6.167, 1.323, 0.26], [4.138, 8.111, 6.181], [1.692, 7.073, 4.783], [2.424, 10.159, 0.048], [7.692, 0.053, 5.903], [5.869, 5.126, 2.561], [7.424, 7.369, 9.239], [4.371, 8.561, 0.519], [3.063, 4.963, 2.678], [4.057, 1.239, 3.467], [4.993, 3.541, 4.524], [9.566, 7.54, 0.6], [4.65, 1.013, 8.395], [2.169, 0.45, 7.332]], "Si": [[1.979, 8.343, 3.821], [8.476, 8.826, 5.566], [3.84, 2.405, 4.564], [8.23, 1.364, 6.734], [3.425, 1.479, 7.442], [9.833, 5.064, 7.576], [9.036, 1.266, 2.022], [4.6, 6.562, 6.32], [5.967, 1.854, 8.909], [7.367, 8.942, 2.623], [7.332, 6.733, 7.744], [0.649, 7.325, 1.603], [5.877, 4.855, 4.144], [2.876, 8.601, 10.035], [8.063, 6.905, 0.483], [3.2, 4.133, 1.274], [8.765, 3.909, 4.917]], "Y": [[0.743, 1.037, 5.211], [4.48, 6.803, 1.862], [1.496, 4.977, 4.225], [2.508, 5.073, 8.637], [4.429, 0.556, 1.313], [4.586, 9.614, 4.677], [6.325, 3.611, 0.938], [9.791, 4.02, 1.349], [1.798, 8.17, 6.782], [0.962, 1.741, 9.061]]}}, "run_times": ["a learned potential's quench at 7 K/ps in LAMMPS, 4 melts to a run, 4 runs (401 atoms): 2,940 to 3,032 s each on 4 vCPUs (Intel Xeon).", "a learned potential's quench of 6 small cells in LAMMPS (84 atoms): 239 s on 4 vCPUs (AMD EPYC).", "r²SCAN relaxation, 6 runs (76 to 84 atoms): 19 to 75 s each on 16 vCPUs (AMD EPYC, Intel Xeon).", "r²SCAN single point, 6 runs (76 to 84 atoms): 7 to 18 s each on 16 vCPUs (AMD EPYC, Intel Xeon).", "HSE06 single point, 6 runs (76 to 84 atoms): 10 to 42 s each on 16 vCPUs (AMD EPYC, Intel Xeon)."]}